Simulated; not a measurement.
{"material": "F-43m AlAs(110) on P6₃/mmc MoSe₂(0001)", "family": "junctions of semiconductors and insulators", "design": {"substrate": "MoSe2", "film": "AlAs", "fit": 1}, "method": "One abrupt interface between two stoichiometric slabs in vacuum, at 0 K, with the film strained to the substrate. Indices are on the axes of each space group's standard setting. Each crystal was relaxed beforehand in r²SCAN+rVV10 in VASP. The learned potential PET-MAD ranked its faces and endings, and with D3 chose the arrangement, and but for magnetic metals and some other magnets set the film's thinning and inner displacements and each slab's far face, which DFT holds as they are. r²SCAN+rVV10 in our DFT code (PAW, 480 eV, dipole correction) relaxed up to 6 Å on each side of the interface, and the same atoms of each slab alone, for up to three pairs of endings. The values are those of the pair with the highest work of separation less the cost of its two cuts, which is the potential's less what the bare slabs gain in DFT. Band edges are those of the unstrained bulk crystals in HSE06, plus any spin–orbit shift from r²SCAN in VASP, lined up by the atoms' potentials in each slab's middle, and followed to the interface along any field there.", "check_against_measurements": {"summary": "The valence offsets were compared with published measurements on 103 pairs, whatever face was measured, and the conduction offsets on 40, many of them derived from measured gaps. They were 0.91 and 0.93 eV off (root mean square). Half of the valence offsets were within 0.38 eV, but 19 missed by over 1 eV, and the worst by 3.9 eV. Sorted afterwards, those with a face that is said to be made neutral by a partly filled plane, or with a warning of a field, did no better than predicting no change, and those with a gap of over 6 eV were about 1.2 eV off. The work and the dipole are unchecked. About a fifth of the library was added after this comparison: most of its magnets, ordered alloys and semimetals, every crystal of over 24 atoms, and those with Pr, Nd or a noble gas.", "properties": {"valence offset": {"bar": "missed, with a mean error in a change of 0.92 eV, against a bar of 0.35 and 1.76 for predicting no change", "least_change_taken_as_resolved": "0.95 eV"}, "conduction offset": {"bar": "missed, with a mean error in a change of 0.70 eV, against a bar of 0.35 and 1.42 for predicting no change", "least_change_taken_as_resolved": "0.95 eV"}}}, "known_limit": "Our DFT code often warns that a k-mesh, which is shifted off Γ, lacks the crystal's symmetry. For 107 bulk crystals with that warning, the HSE06 gaps were within 0.1 eV of VASP's. Its effect on the slabs is untested.", "warnings": ["Nothing tests how far the two crystals would react in time, or whether this interface could be grown. Other faces, endings or oxygen contents can give very different values."], "substrate": {"formula": "MoSe2", "space_group": "P6_3/mmc", "lattice_lengths_A": [3.31, 3.31, 13.126], "face": "(0001)", "cells_in_the_ending": 1, "outer_planes_before_relaxing": "Se, Mo at 1.7 Å", "on_the_relaxed_bare_face": "each element's outermost atom lies at a depth of 0.0 Å for Se and 1.7 Å for Mo", "hse06_gap_eV": 1.4, "r2scan_rvv10_gap_without_spin_orbit_coupling_eV": 1.0, "spin_orbit_coupling_included": true, "bare_ionisation_energy_eV": 5.4, "bare_electron_affinity_eV": 4.0}, "film": {"formula": "AlAs", "space_group": "F-43m", "lattice_lengths_A": [5.667, 5.667, 5.667], "face": "(110)", "cells_in_the_ending": 1, "outer_planes_before_relaxing": "AlAs, AlAs at 2.0 Å", "on_the_relaxed_bare_face": "each element's outermost atom lies at a depth of 0.0 Å for As and 0.7 Å for Al", "note": "The lattice lengths are the unstrained crystal's, and the bare levels the strained film's.", "hse06_gap_eV": 1.98, "r2scan_rvv10_gap_without_spin_orbit_coupling_eV": 1.76, "spin_orbit_coupling_included": true, "bare_ionisation_energy_eV": 5.74, "bare_electron_affinity_eV": 3.76}, "fit": "5 cells of AlAs(110) on 12 of MoSe₂(0001), with [1-1-1] along [11-20], in 113.9 Å² and 234 atoms; the film is strained by +1.2% and −0.9% in the plane and +0.0% along its normal", "values": {"valence_offset_eV": -0.41, "conduction_offset_eV": 0.17, "work_of_separation_J_per_m2": 0.24, "shortest_distance_across_A": 3.45, "interface_dipole_eV": -0.07, "alignment": "straddling (type I), with the lower conduction edge in MoSe₂ and the higher valence edge in MoSe₂"}, "standard_errors": {}, "definitions": {"valence_offset_eV": "The film's valence edge less the substrate's.", "conduction_offset_eV": "The film's conduction edge less the substrate's.", "work_of_separation_J_per_m2": "The energy to part the interface into two relaxed slabs, with the film still strained.", "shortest_distance_across_A": "The shortest distance between an atom of the substrate and one of the film.", "interface_dipole_eV": "How far joining raises the film's levels against the substrate's, from where a common vacuum level puts them."}, "search": ["the learned potential PET-MAD, with D3's dispersion, relaxed 32 placings, and has a work of separation of 0.25 J/m² for this one", "MoSe₂ ends, before relaxing and in one cell of its face, in Se, Mo at 1.7 Å", "AlAs ends, before relaxing and in one cell of its face, in AlAs, AlAs at 2.0 Å"], "other_endings": [], "bonding": "shortest distance across 3.45 Å (As–Se, the film's atom first); contacts within 1.17 times their covalent radii and 0.7 Å of both atoms' shortest: none", "structure": {"cell_A": [[-9.93, 0.0, 0.0], [3.31, -11.466, 0.0], [0.0, 0.0, 56.0]], "symbols": "Se Mo Se Se Mo Se Se Mo Se Se Mo Se Se Mo Se Se Mo Se Se Mo Se Se Mo Se Se Mo Se Se Mo Se Se Mo Se Se Mo Se Se Mo Se Se Mo Se Se Mo Se Se Mo Se Se Mo Se Se Mo Se Se Mo Se Se Mo Se Se Mo Se Se Mo Se Se Mo Se Se Mo Se Se Mo Se Se Mo Se Se Mo Se Se Mo Se Se Mo Se Se Mo Se Se Mo Se Se Mo Se Se Mo Se Se Mo Se Se Mo Se Se Mo Se Se Mo Se Se Mo Se Se Mo Se Se Mo Se Se Mo Se Se Mo Se Se Mo Se Se Mo Se Se Mo Se Se Mo Se Se Mo Se Se Mo Se Al As Al As Al As Al As Al As Al As Al As Al As Al As Al As Al As Al As Al As Al As Al As Al As Al As Al As Al As Al As Al As Al As Al As Al As Al As Al As Al As Al As Al As Al As Al As Al As Al As Al As Al As Al As Al As Al As Al As Al As Al As Al As Al As Al As Al As", "substrate_atoms": 144, "positions_from_the_learned_potential_A": [[-3.31, -7.64, 6.6], [-4.96, -6.69, 8.26], [-3.31, -7.65, 9.91], [-4.96, -6.69, 13.19], [-3.31, -7.64, 14.85], [-4.96, -6.69, 16.51], [-3.31, -7.64, 19.75], [-4.96, -6.69, 21.41], [-3.31, -7.64, 23.07], [-4.94, -6.67, 26.37], [-3.29, -7.63, 28.02], [-4.94, -6.67, 29.68], [-4.96, -4.78, 6.6], [-6.62, -3.82, 8.26], [-4.96, -4.78, 9.91], [-6.62, -3.82, 13.19], [-4.96, -4.78, 14.85], [-6.62, -3.82, 16.51], [-4.96, -4.78, 19.75], [-6.62, -3.82, 21.41], [-4.96, -4.78, 23.07], [-6.59, -3.8, 26.37], [-4.94, -4.76, 28.03], [-6.6, -3.81, 29.68], [-6.62, -1.91, 6.6], [-8.27, -0.96, 8.26], [-6.62, -1.91, 9.91], [-8.27, -0.96, 13.19], [-6.62, -1.91, 14.85], [-8.27, -0.96, 16.51], [-6.62, -1.91, 19.75], [-8.27, -0.96, 21.41], [-6.62, -1.91, 23.07], [-8.24, -0.93, 26.36], [-6.59, -1.89, 28.03], [-8.26, -0.94, 29.68], [0.0, -7.64, 6.6], [-1.65, -6.69, 8.26], [0.0, -7.65, 9.91], [-1.66, -6.69, 13.19], [-0.0, -7.64, 14.85], [-1.66, -6.69, 16.51], [-0.0, -7.64, 19.75], [-1.66, -6.69, 21.41], [-0.0, -7.64, 23.07], [-1.63, -6.68, 26.35], [0.04, -7.63, 27.99], [-1.61, -6.66, 29.63], [-1.65, -4.78, 6.6], [-3.31, -3.82, 8.26], [-1.65, -4.78, 9.91], [-3.31, -3.82, 13.19], [-1.66, -4.78, 14.85], [-3.31, -3.82, 16.51], [-1.66, -4.78, 19.75], [-3.31, -3.82, 21.41], [-1.66, -4.78, 23.07], [-3.3, -3.81, 26.35], [-1.64, -4.76, 27.99], [-3.28, -3.8, 29.67], [-3.31, -1.91, 6.6], [-4.96, -0.96, 8.26], [-3.31, -1.91, 9.91], [-4.96, -0.96, 13.19], [-3.31, -1.91, 14.85], [-4.96, -0.96, 16.51], [-3.31, -1.91, 19.75], [-4.96, -0.96, 21.41], [-3.31, -1.91, 23.07], [-4.94, -0.94, 26.37], [-3.28, -1.9, 28.0], [-4.93, -0.93, 29.66], [-1.65, -10.51, 6.6], [-3.31, -9.56, 8.26], [-1.65, -10.51, 9.91], [-3.31, -9.56, 13.19], [-1.66, -10.51, 14.85], [-3.31, -9.56, 16.51], [-1.66, -10.51, 19.75], [-3.31, -9.56, 21.41], [-1.66, -10.51, 23.07], [-3.29, -9.53, 26.37], [-1.63, -10.48, 28.01], [-3.28, -9.53, 29.68], [-6.62, -7.64, 6.6], [1.66, -6.69, 8.26], [-6.62, -7.65, 9.91], [1.66, -6.69, 13.19], [-6.62, -7.64, 14.85], [1.66, -6.69, 16.51], [-6.62, -7.64, 19.75], [1.66, -6.69, 21.41], [-6.62, -7.64, 23.07], [1.69, -6.67, 26.35], [-6.6, -7.63, 28.02], [1.68, -6.67, 29.67], [-8.27, -4.78, 6.6], [0.0, -3.82, 8.26], [-8.27, -4.78, 9.91], [-0.0, -3.82, 13.19], [-8.27, -4.78, 14.85], [-0.0, -3.82, 16.51], [-8.27, -4.78, 19.75], [-0.0, -3.82, 21.41], [-8.27, -4.78, 23.07], [0.03, -3.81, 26.35], [-8.25, -4.76, 28.01], [0.01, -3.8, 29.64], [0.0, -1.91, 6.6], [-1.65, -0.96, 8.26], [0.0, -1.91, 9.91], [-1.66, -0.96, 13.19], [-0.0, -1.91, 14.85], [-1.66, -0.96, 16.51], [-0.0, -1.91, 19.75], [-1.66, -0.96, 21.41], [-0.0, -1.91, 23.07], [-1.63, -0.94, 26.34], [0.03, -1.89, 27.99], [-1.62, -0.95, 29.64], [1.66, -10.51, 6.6], [0.0, -9.56, 8.26], [1.66, -10.51, 9.91], [-0.0, -9.56, 13.19], [1.66, -10.51, 14.85], [-0.0, -9.56, 16.51], [1.66, -10.51, 19.75], [-0.0, -9.56, 21.41], [1.66, -10.51, 23.07], [0.02, -9.54, 26.34], [1.67, -10.5, 28.0], [0.03, -9.53, 29.66], [-4.96, -10.51, 6.6], [-6.62, -9.56, 8.26], [-4.96, -10.51, 9.91], [-6.62, -9.56, 13.19], [-4.96, -10.51, 14.85], [-6.62, -9.56, 16.51], [-4.96, -10.51, 19.75], [-6.62, -9.56, 21.41], [-4.96, -10.51, 23.07], [-6.59, -9.54, 26.36], [-4.94, -10.5, 28.02], [-6.62, -9.55, 29.65], [-4.67, -6.91, 48.72], [0.95, -4.41, 49.4], [-8.24, -5.4, 47.28], [-5.77, -5.41, 47.16], [-4.91, -6.57, 45.16], [0.87, -4.29, 45.2], [-8.23, -5.41, 43.18], [-5.76, -5.42, 43.18], [-4.92, -6.56, 41.18], [0.86, -4.27, 41.18], [-8.23, -5.41, 39.17], [-5.76, -5.42, 39.17], [-4.91, -6.57, 37.19], [0.87, -4.28, 37.16], [-8.25, -5.4, 35.11], [-5.78, -5.41, 35.19], [-4.7, -6.9, 33.63], [0.96, -4.43, 32.97], [-7.98, -2.32, 48.72], [0.95, -11.29, 49.4], [-1.62, -0.82, 47.28], [-9.08, -0.83, 47.16], [-8.22, -1.99, 45.16], [0.87, -11.17, 45.2], [-1.61, -0.83, 43.18], [-9.07, -0.83, 43.18], [-8.23, -1.97, 41.18], [0.86, -11.15, 41.18], [-1.61, -0.83, 39.17], [-9.07, -0.83, 39.17], [-8.22, -1.98, 37.19], [0.87, -11.17, 37.15], [-1.63, -0.81, 35.08], [-9.09, -0.83, 35.17], [-8.0, -2.32, 33.6], [0.93, -11.27, 32.97], [1.95, -9.2, 48.72], [-2.36, -6.7, 49.4], [-1.62, -7.7, 47.28], [0.85, -7.71, 47.16], [1.71, -8.87, 45.16], [-2.44, -6.59, 45.2], [-1.61, -7.71, 43.18], [0.86, -7.71, 43.18], [1.7, -8.85, 41.18], [-2.45, -6.56, 41.18], [-1.61, -7.71, 39.17], [0.86, -7.71, 39.17], [1.7, -8.86, 37.19], [-2.44, -6.58, 37.16], [-1.63, -7.7, 35.11], [0.84, -7.7, 35.19], [1.93, -9.18, 33.62], [-2.38, -6.72, 32.99], [-1.36, -4.62, 48.72], [-5.67, -2.12, 49.4], [-4.93, -3.11, 47.28], [-2.46, -3.12, 47.16], [-1.6, -4.28, 45.16], [-5.75, -2.0, 45.2], [-4.92, -3.12, 43.18], [-2.45, -3.13, 43.18], [-1.61, -4.27, 41.18], [-5.76, -1.98, 41.18], [-4.92, -3.12, 39.17], [-2.45, -3.13, 39.17], [-1.61, -4.27, 37.19], [-5.75, -1.99, 37.16], [-4.94, -3.11, 35.09], [-2.46, -3.12, 35.17], [-1.37, -4.62, 33.62], [-5.67, -2.13, 32.97], [-4.67, -0.03, 48.72], [-5.67, -8.99, 49.4], [-4.93, -9.99, 47.28], [-2.46, -10.0, 47.16], [-1.6, -11.16, 45.16], [-5.75, -8.88, 45.2], [-4.92, -10.0, 43.18], [-2.45, -10.0, 43.18], [-1.61, -11.15, 41.18], [-5.76, -8.86, 41.18], [-4.92, -10.0, 39.17], [-2.45, -10.0, 39.17], [-1.6, -11.15, 37.19], [-5.75, -8.88, 37.16], [-4.94, -9.99, 35.1], [-2.47, -10.0, 35.19], [-4.7, -0.02, 33.62], [-5.67, -9.0, 32.98]], "relaxed_positions_A": [[-3.31, -7.64, 6.6], [-4.96, -6.69, 8.26], [-3.31, -7.65, 9.91], [-4.96, -6.69, 13.19], [-3.31, -7.64, 14.85], [-4.96, -6.69, 16.51], [-3.31, -7.64, 19.75], [-4.96, -6.69, 21.41], [-3.31, -7.64, 23.07], [-4.94, -6.67, 26.35], [-3.29, -7.63, 28.0], [-4.94, -6.67, 29.66], [-4.96, -4.78, 6.6], [-6.62, -3.82, 8.26], [-4.96, -4.78, 9.91], [-6.62, -3.82, 13.19], [-4.96, -4.78, 14.85], [-6.62, -3.82, 16.51], [-4.96, -4.78, 19.75], [-6.62, -3.82, 21.41], [-4.96, -4.78, 23.07], [-6.6, -3.81, 26.34], [-4.94, -4.76, 28.0], [-6.6, -3.81, 29.66], [-6.62, -1.91, 6.6], [-8.27, -0.96, 8.26], [-6.62, -1.91, 9.91], [-8.27, -0.96, 13.19], [-6.62, -1.91, 14.85], [-8.27, -0.96, 16.51], [-6.62, -1.91, 19.75], [-8.27, -0.96, 21.41], [-6.62, -1.91, 23.07], [-8.24, -0.94, 26.34], [-6.6, -1.9, 28.0], [-8.26, -0.95, 29.66], [0.0, -7.64, 6.6], [-1.65, -6.69, 8.26], [0.0, -7.65, 9.91], [-1.66, -6.69, 13.19], [0.0, -7.64, 14.85], [-1.66, -6.69, 16.51], [0.0, -7.64, 19.75], [-1.66, -6.69, 21.41], [0.0, -7.64, 23.07], [-1.64, -6.68, 26.32], [0.03, -7.63, 27.97], [-1.62, -6.67, 29.62], [-1.65, -4.78, 6.6], [-3.31, -3.82, 8.26], [-1.65, -4.78, 9.91], [-3.31, -3.82, 13.19], [-1.66, -4.78, 14.85], [-3.31, -3.82, 16.51], [-1.66, -4.78, 19.75], [-3.31, -3.82, 21.41], [-1.66, -4.78, 23.07], [-3.3, -3.81, 26.33], [-1.64, -4.76, 27.97], [-3.28, -3.81, 29.65], [-3.31, -1.91, 6.6], [-4.96, -0.96, 8.26], [-3.31, -1.91, 9.91], [-4.96, -0.96, 13.19], [-3.31, -1.91, 14.85], [-4.96, -0.96, 16.51], [-3.31, -1.91, 19.75], [-4.96, -0.96, 21.41], [-3.31, -1.91, 23.07], [-4.95, -0.94, 26.34], [-3.28, -1.9, 27.98], [-4.93, -0.93, 29.64], [-1.65, -10.51, 6.6], [-3.31, -9.56, 8.26], [-1.65, -10.51, 9.91], [-3.31, -9.56, 13.19], [-1.66, -10.51, 14.85], [-3.31, -9.56, 16.51], [-1.66, -10.51, 19.75], [-3.31, -9.56, 21.41], [-1.66, -10.51, 23.07], [-3.3, -9.54, 26.34], [-1.63, -10.49, 27.98], [-3.28, -9.54, 29.66], [-6.62, -7.64, 6.6], [1.66, -6.69, 8.26], [-6.62, -7.65, 9.91], [1.66, -6.69, 13.19], [-6.62, -7.64, 14.85], [1.66, -6.69, 16.51], [-6.62, -7.64, 19.75], [1.66, -6.69, 21.41], [-6.62, -7.64, 23.07], [1.69, -6.67, 26.33], [-6.6, -7.63, 28.0], [1.67, -6.68, 29.65], [-8.27, -4.78, 6.6], [0.0, -3.82, 8.26], [-8.27, -4.78, 9.91], [0.0, -3.82, 13.19], [-8.27, -4.78, 14.85], [0.0, -3.82, 16.51], [-8.27, -4.78, 19.75], [0.0, -3.82, 21.41], [-8.27, -4.78, 23.07], [0.03, -3.81, 26.32], [-8.26, -4.77, 27.99], [0.01, -3.8, 29.62], [0.0, -1.91, 6.6], [-1.65, -0.96, 8.26], [0.0, -1.91, 9.91], [-1.66, -0.96, 13.19], [0.0, -1.91, 14.85], [-1.66, -0.96, 16.51], [0.0, -1.91, 19.75], [-1.66, -0.96, 21.41], [0.0, -1.91, 23.07], [-1.63, -0.95, 26.32], [0.02, -1.89, 27.97], [-1.63, -0.95, 29.63], [1.66, -10.51, 6.6], [0.0, -9.56, 8.26], [1.66, -10.51, 9.91], [0.0, -9.56, 13.19], [1.66, -10.51, 14.85], [0.0, -9.56, 16.51], [1.66, -10.51, 19.75], [0.0, -9.56, 21.41], [1.66, -10.51, 23.07], [0.02, -9.54, 26.32], [1.67, -10.5, 27.98], [0.02, -9.53, 29.64], [-4.96, -10.51, 6.6], [-6.62, -9.56, 8.26], [-4.96, -10.51, 9.91], [-6.62, -9.56, 13.19], [-4.96, -10.51, 14.85], [-6.62, -9.56, 16.51], [-4.96, -10.51, 19.75], [-6.62, -9.56, 21.41], [-4.96, -10.51, 23.07], [-6.59, -9.54, 26.34], [-4.94, -10.5, 28.0], [-6.62, -9.55, 29.64], [-4.67, -6.91, 48.73], [0.95, -4.41, 49.41], [-8.24, -5.41, 47.29], [-5.77, -5.42, 47.18], [-4.91, -6.58, 45.17], [0.87, -4.3, 45.21], [-8.23, -5.42, 43.19], [-5.77, -5.42, 43.19], [-4.92, -6.56, 41.19], [0.85, -4.28, 41.19], [-8.23, -5.42, 39.18], [-5.77, -5.42, 39.18], [-4.92, -6.57, 37.2], [0.87, -4.29, 37.17], [-8.25, -5.4, 35.1], [-5.78, -5.41, 35.19], [-4.7, -6.89, 33.61], [0.95, -4.43, 32.96], [-7.98, -2.33, 48.73], [0.95, -11.29, 49.41], [-1.62, -0.82, 47.29], [-9.08, -0.83, 47.18], [-8.22, -1.99, 45.17], [0.87, -11.18, 45.21], [-1.61, -0.83, 43.19], [-9.08, -0.84, 43.19], [-8.23, -1.98, 41.19], [0.85, -11.16, 41.19], [-1.61, -0.83, 39.18], [-9.08, -0.84, 39.18], [-8.23, -1.98, 37.19], [0.87, -11.17, 37.16], [-1.63, -0.81, 35.09], [-9.08, -0.83, 35.18], [-8.0, -2.31, 33.6], [0.94, -11.28, 32.97], [1.95, -9.21, 48.73], [-2.36, -6.71, 49.41], [-1.62, -7.7, 47.29], [0.85, -7.71, 47.18], [1.71, -8.87, 45.17], [-2.44, -6.59, 45.21], [-1.61, -7.71, 43.19], [0.85, -7.72, 43.19], [1.7, -8.86, 41.19], [-2.46, -6.57, 41.19], [-1.61, -7.71, 39.18], [0.85, -7.72, 39.18], [1.7, -8.86, 37.2], [-2.44, -6.58, 37.17], [-1.63, -7.7, 35.11], [0.84, -7.7, 35.19], [1.93, -9.18, 33.61], [-2.37, -6.72, 32.98], [-1.36, -4.62, 48.73], [-5.67, -2.12, 49.41], [-4.93, -3.12, 47.29], [-2.46, -3.12, 47.18], [-1.6, -4.28, 45.17], [-5.75, -2.0, 45.21], [-4.92, -3.12, 43.19], [-2.46, -3.13, 43.19], [-1.61, -4.27, 41.19], [-5.77, -1.98, 41.19], [-4.92, -3.12, 39.18], [-2.46, -3.13, 39.18], [-1.61, -4.27, 37.19], [-5.75, -2.0, 37.16], [-4.94, -3.11, 35.1], [-2.47, -3.12, 35.18], [-1.38, -4.61, 33.61], [-5.67, -2.12, 32.96], [-4.67, -0.03, 48.73], [-5.67, -9.0, 49.41], [-4.93, -10.0, 47.29], [-2.46, -10.0, 47.18], [-1.6, -11.16, 45.17], [-5.75, -8.88, 45.21], [-4.92, -10.0, 43.19], [-2.46, -10.01, 43.19], [-1.61, -11.15, 41.19], [-5.77, -8.86, 41.19], [-4.92, -10.0, 39.18], [-2.46, -10.01, 39.18], [-1.61, -11.16, 37.2], [-5.75, -8.88, 37.16], [-4.94, -9.99, 35.1], [-2.47, -10.0, 35.19], [-4.7, -0.01, 33.61], [-5.67, -9.0, 32.97]], "largest_force_eV_per_A": 0.031}, "run_times": ["structure search with the learned potential PET-MAD and D3 (234 atoms): 237 s on 16 vCPUs (Intel Xeon).", "r²SCAN+rVV10 potentials and edges of a bulk crystal in our DFT code, 2 runs (2 to 6 atoms): 4 to 5 s each on 16 vCPUs (AMD EPYC).", "HSE06 band edges of a bulk crystal in our DFT code, 2 runs (2 to 6 atoms): 6 to 9 s each on 16 vCPUs (AMD EPYC).", "r²SCAN+rVV10 relaxation of a slab in our DFT code, 3 runs (90 to 234 atoms): 48 to 1,409 s each on 16 vCPUs (AMD EPYC, Intel Xeon).", "r²SCAN+rVV10 single point of a slab in our DFT code, 3 runs (90 to 234 atoms): 33 to 342 s each on 16 vCPUs (AMD EPYC)."]}